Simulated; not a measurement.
{"material": "amorphous Ge₃₈Ga₆S₃₃Se₂₃", "family": "chalcogenide glasses", "design": {"Ge": 38, "As": 0, "Sb": 0, "Si": 0, "Ga": 6, "chalcogens": {"S": 59, "Se": 41}}, "nominal_atomic_percent": {"Ge": 38, "Ga": 6, "S": 33.04, "Se": 22.96}, "method": "One small cell of this glass, which a learned potential quenched from the melt. r²SCAN-D3 in the DFT code relaxed the atoms without spin, in a cell whose volume the potential had set, and HSE06 was run on the result. A gap lies between a cell's highest filled and lowest empty levels at Γ. The gap without tail states leaves about four orbitals per hundred atoms out of each band. The formation energy is from the elements' crystals, with no correction. The quench is many orders of magnitude faster than any real melt's, and the glass has no hydrogen or pores, so a deposited film may be denser or lighter. This composition may crystallise or unmix when it is really melted. In tests r²SCAN-D3 lowered the potential's resting cells by 20 to 75 meV/atom, so the potential's structures are approximate.", "check_against_measurements": "None of these values has been checked against measurements.", "atoms_in_the_cell": {"Ga": 6, "Ge": 30, "S": 26, "Se": 18}, "shows_crystalline_order": false, "formation_energy_ev_per_atom": -0.273, "r2scan_gap_ev": 0.716, "r2scan_gap_without_tail_states_ev": 1.85, "hse06_gap_ev": 1.014, "hse06_gap_without_tail_states_ev": 2.303, "relaxation": {"converged": true, "steps": 14, "energy_change_ev": -2.297, "largest_force_left_ev_per_angstrom": 0.035}, "structure_from_the_learned_potential": {"cubic_cell_side_angstrom": 12.694, "positions_angstrom": {"Ga": [[3.723, 7.208, 2.586], [6.331, 0.749, 4.874], [6.475, 4.58, 9.392], [7.895, 3.815, 5.846], [4.975, 3.722, 3.363], [3.946, 7.4, 8.408]], "Ge": [[8.105, 4.167, 0.523], [11.954, 2.84, 1.318], [9.089, 11.003, 5.99], [1.29, 9.124, 7.447], [5.023, 1.518, 10.341], [9.247, 2.696, 4.087], [8.269, 1.206, 12.02], [2.811, 10.702, 1.544], [1.227, 7.931, 0.545], [11.431, 11.503, 7.068], [4.845, 10.217, 7.429], [1.211, 6.085, 5.54], [11.833, 5.682, 11.43], [0.761, 5.526, 9.43], [3.231, 3.803, 8.402], [6.939, 9.559, 1.904], [1.988, 12.463, 6.72], [0.612, 11.85, 9.836], [0.042, 2.922, 3.792], [10.156, 12.031, 2.14], [2.603, 4.388, 0.544], [3.176, 0.918, 3.347], [9.858, 10.825, 11.544], [9.08, 10.21, 3.592], [8.379, 6.611, 12.259], [4.648, 11.157, 11.533], [7.771, 6.673, 3.11], [9.464, 5.103, 9.076], [12.379, 0.384, 12.15], [9.367, 7.508, 6.124]], "S": [[12.167, 4.999, 4.464], [5.713, 2.966, 5.406], [11.652, 11.011, 0.439], [8.409, 9.187, 7.204], [1.996, 7.466, 9.577], [2.529, 10.915, 8.557], [10.469, 4.002, 10.763], [7.621, 6.106, 5.499], [2.031, 2.211, 4.79], [4.852, 5.325, 7.862], [0.472, 10.818, 5.697], [4.476, 2.041, 1.954], [5.017, 11.159, 1.279], [3.52, 0.543, 11.612], [1.625, 12.485, 2.179], [4.448, 12.183, 4.506], [0.218, 4.922, 0.695], [8.134, 3.438, 8.174], [5.394, 8.895, 9.235], [11.124, 1.65, 4.806], [6.495, 4.91, 2.118], [5.661, 3.508, 11.186], [7.811, 6.434, 9.932], [1.347, 4.326, 7.292], [8.402, 11.796, 0.529], [3.506, 8.439, 6.39]], "Se": [[2.189, 3.882, 10.564], [11.769, 10.058, 9.022], [3.49, 6.77, 0.209], [10.478, 8.284, 4.133], [7.515, 12.602, 6.776], [4.208, 1.696, 8.096], [7.86, 1.045, 3.041], [2.206, 10.043, 12.037], [6.772, 8.367, 12.467], [3.066, 5.195, 3.685], [10.859, 6.276, 7.572], [6.904, 0.092, 10.252], [1.973, 8.891, 2.908], [10.573, 7.568, 12.168], [9.957, 4.209, 2.234], [5.691, 8.191, 3.565], [0.021, 0.79, 8.016], [10.34, 0.527, 10.695]]}}, "structure_relaxed_by_dft": {"cubic_cell_side_angstrom": 12.694, "positions_angstrom": {"Ga": [[3.656, 7.092, 2.356], [6.401, 0.856, 4.871], [6.377, 4.631, 9.49], [7.819, 3.991, 5.807], [4.986, 3.671, 3.311], [3.919, 7.591, 8.56]], "Ge": [[8.064, 3.989, 0.688], [11.723, 2.861, 1.311], [9.112, 11.186, 5.876], [1.184, 9.312, 7.311], [5.143, 1.531, 10.512], [9.264, 2.761, 4.2], [8.4, 1.059, 12.28], [2.78, 10.419, 1.552], [1.604, 7.722, 12.054], [11.404, 11.665, 7.086], [4.827, 10.342, 7.645], [1.701, 5.769, 5.587], [11.92, 5.782, 11.475], [0.538, 5.605, 9.283], [3.216, 3.724, 8.459], [6.819, 9.554, 1.913], [1.944, 0.005, 6.764], [0.475, 11.852, 9.838], [12.689, 2.945, 3.694], [10.361, 11.937, 2.015], [2.557, 4.219, 0.326], [3.223, 0.774, 3.234], [9.741, 10.713, 11.456], [9.17, 10.152, 3.606], [8.348, 6.486, 12.412], [4.785, 11.146, 11.585], [7.557, 6.792, 3.193], [9.412, 5.128, 9.115], [12.401, 0.172, 12.195], [9.296, 7.671, 6.2]], "S": [[12.495, 5.037, 4.569], [5.695, 3.083, 5.402], [11.673, 10.733, 0.259], [8.385, 9.423, 7.213], [1.9, 7.518, 9.672], [2.374, 10.995, 8.628], [10.476, 4.051, 10.74], [7.485, 6.279, 5.611], [1.902, 1.995, 4.573], [4.72, 5.409, 8.094], [0.473, 11.084, 5.683], [4.526, 1.969, 1.914], [4.941, 11.047, 1.413], [3.533, 0.511, 11.584], [1.684, 12.245, 2.193], [4.489, 12.314, 4.66], [0.209, 4.891, 0.702], [8.036, 3.551, 8.16], [5.472, 8.924, 9.351], [11.126, 1.777, 4.913], [6.434, 4.987, 2.148], [5.605, 3.585, 11.315], [7.769, 6.402, 10.015], [1.692, 3.823, 6.923], [8.393, 11.636, 0.638], [3.567, 8.633, 6.556]], "Se": [[1.888, 3.807, 10.443], [11.661, 10.117, 9.008], [3.712, 6.518, 12.664], [10.649, 8.306, 4.389], [7.673, 0.195, 6.774], [4.495, 1.774, 8.231], [7.917, 1.193, 3.025], [2.355, 10.106, 11.938], [6.781, 8.259, 12.48], [2.966, 4.997, 3.355], [10.745, 6.316, 7.585], [7.078, 0.246, 10.309], [1.886, 8.661, 2.787], [10.48, 7.562, 12.169], [9.935, 4.351, 2.433], [5.459, 8.111, 3.556], [12.586, 0.901, 8.137], [10.343, 0.489, 10.756]]}}, "run_times": ["a learned potential's quench at 0.5 K/ps in LAMMPS, 4 melts to a run, 4 runs (400 to 402 atoms): 5,203 to 5,477 s each on 4 vCPUs (Intel Xeon).", "a learned potential's quench of 6 small cells in LAMMPS (78 atoms): 190 s on 4 vCPUs (Intel Xeon).", "r²SCAN-D3 relaxation, 6 runs (78 to 81 atoms): 93 to 429 s each on 16 vCPUs (AMD EPYC, Intel Xeon).", "r²SCAN-D3 single point, 6 runs (78 to 81 atoms): 9 to 33 s each on 16 vCPUs (AMD EPYC, Intel Xeon).", "HSE06 single point, 6 runs (78 to 81 atoms): 33 to 59 s each on 16 vCPUs (AMD EPYC, Intel Xeon)."]}